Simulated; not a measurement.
{"material": "P6₃mc CdSe(10-10) on P-3m1 HfS₂(0001)", "family": "junctions of semiconductors and insulators", "design": {"substrate": "HfS2", "film": "CdSe", "fit": 1}, "method": "One abrupt interface between two stoichiometric slabs in vacuum, at 0 K, with the film strained to the substrate. Indices are on the axes of each space group's standard setting. Each crystal was relaxed beforehand in r²SCAN+rVV10 in VASP. The learned potential PET-MAD ranked its faces and endings, and with D3 chose the arrangement, and but for magnetic metals and some other magnets set the film's thinning and inner displacements and each slab's far face, which DFT holds as they are. r²SCAN+rVV10 in our DFT code (PAW, 480 eV, dipole correction) relaxed up to 6 Å on each side of the interface, and the same atoms of each slab alone, for up to three pairs of endings. The values are those of the pair with the highest work of separation less the cost of its two cuts, which is the potential's less what the bare slabs gain in DFT. Band edges are those of the unstrained bulk crystals in HSE06, plus any spin–orbit shift from r²SCAN in VASP, lined up by the atoms' potentials in each slab's middle, and followed to the interface along any field there.", "check_against_measurements": {"summary": "The valence offsets were compared with published measurements on 103 pairs, whatever face was measured, and the conduction offsets on 40, many of them derived from measured gaps. They were 0.91 and 0.93 eV off (root mean square). Half of the valence offsets were within 0.38 eV, but 19 missed by over 1 eV, and the worst by 3.9 eV. Sorted afterwards, those with a face that is said to be made neutral by a partly filled plane, or with a warning of a field, did no better than predicting no change, and those with a gap of over 6 eV were about 1.2 eV off. The work and the dipole are unchecked. About a fifth of the library was added after this comparison: most of its magnets, ordered alloys and semimetals, every crystal of over 24 atoms, and those with Pr, Nd or a noble gas.", "properties": {"valence offset": {"bar": "missed, with a mean error in a change of 0.92 eV, against a bar of 0.35 and 1.76 for predicting no change", "least_change_taken_as_resolved": "0.95 eV"}, "conduction offset": {"bar": "missed, with a mean error in a change of 0.70 eV, against a bar of 0.35 and 1.42 for predicting no change", "least_change_taken_as_resolved": "0.95 eV"}}}, "warnings": ["Nothing tests how far the two crystals would react in time, or whether this interface could be grown. Other faces, endings or oxygen contents can give very different values."], "substrate": {"formula": "HfS2", "space_group": "P-3m1", "lattice_lengths_A": [3.63, 3.63, 5.885], "face": "(0001)", "cells_in_the_ending": 1, "outer_planes_before_relaxing": "S, Hf at 1.4 Å, S at 2.9 Å", "on_the_relaxed_bare_face": "each element's outermost atom lies at a depth of 0.0 Å for S and 1.4 Å for Hf", "hse06_gap_eV": 1.85, "r2scan_rvv10_gap_without_spin_orbit_coupling_eV": 1.33, "spin_orbit_coupling_included": true, "bare_ionisation_energy_eV": 6.81, "bare_electron_affinity_eV": 4.96}, "film": {"formula": "CdSe", "space_group": "P6_3mc", "lattice_lengths_A": [4.328, 4.328, 7.049], "face": "(10-10)", "cells_in_the_ending": 1, "outer_planes_before_relaxing": "CdSe, CdSe at 1.2 Å", "on_the_relaxed_bare_face": "each element's outermost atom lies at a depth of 0.0 Å for Se and 0.9 Å for Cd", "note": "The lattice lengths are the unstrained crystal's, and the bare levels the strained film's.", "hse06_gap_eV": 1.46, "r2scan_rvv10_gap_without_spin_orbit_coupling_eV": 1.08, "spin_orbit_coupling_included": true, "bare_ionisation_energy_eV": 6.22, "bare_electron_affinity_eV": 4.76}, "fit": "3 cells of CdSe(10-10) on 8 of HfS₂(0001), with [0001] along [11-20], in 91.3 Å² and 168 atoms; the film is strained by +3.0% and −3.2% in the plane and +0.3% along its normal", "values": {"valence_offset_eV": 0.66, "conduction_offset_eV": 0.27, "work_of_separation_J_per_m2": 0.21, "shortest_distance_across_A": 3.15, "interface_dipole_eV": 0.07, "alignment": "staggered (type II), with the lower conduction edge in HfS₂ and the higher valence edge in CdSe"}, "standard_errors": {}, "definitions": {"valence_offset_eV": "The film's valence edge less the substrate's.", "conduction_offset_eV": "The film's conduction edge less the substrate's.", "work_of_separation_J_per_m2": "The energy to part the interface into two relaxed slabs, with the film still strained.", "shortest_distance_across_A": "The shortest distance between an atom of the substrate and one of the film.", "interface_dipole_eV": "How far joining raises the film's levels against the substrate's, from where a common vacuum level puts them."}, "search": ["the learned potential PET-MAD, with D3's dispersion, relaxed 32 placings, and has a work of separation of 0.25 J/m² for this one", "HfS₂ ends, before relaxing and in one cell of its face, in S, Hf at 1.4 Å, S at 2.9 Å", "CdSe ends, before relaxing and in one cell of its face, in CdSe, CdSe at 1.2 Å"], "other_endings": [], "bonding": "shortest distance across 3.15 Å (Se–S, the film's atom first); contacts within 1.17 times their covalent radii and 0.7 Å of both atoms' shortest: none", "structure": {"cell_A": [[7.26, 0.0, 0.0], [0.0, 12.574, 0.0], [0.0, 0.0, 57.6]], "symbols": "S Hf S S Hf S S Hf S S Hf S S Hf S S Hf S S Hf S S Hf S S Hf S S Hf S S Hf S S Hf S S Hf S S Hf S S Hf S S Hf S S Hf S S Hf S S Hf S S Hf S S Hf S S Hf S S Hf S S Hf S S Hf S S Hf S S Hf S S Hf S S Hf S S Hf S S Hf S S Hf S Cd Se Cd Se Cd Se Cd Se Cd Se Cd Se Cd Se Cd Se Cd Se Cd Se Cd Se Cd Se Cd Se Cd Se Cd Se Cd Se Cd Se Cd Se Cd Se Cd Se Cd Se Cd Se Cd Se Cd Se Cd Se Cd Se Cd Se Cd Se Cd Se Cd Se Cd Se Cd Se Cd Se Cd Se Cd Se Cd Se", "substrate_atoms": 96, "positions_from_the_learned_potential_A": [[1.81, 1.04, 6.93], [7.25, 12.56, 8.37], [7.26, 2.09, 9.8], [1.81, 1.05, 12.81], [0.0, 0.0, 14.25], [-0.0, 2.1, 15.68], [1.81, 1.05, 18.7], [0.0, 0.0, 20.13], [-0.0, 2.1, 21.57], [1.81, 1.05, 24.54], [0.01, 12.57, 25.98], [0.0, 2.08, 27.44], [5.44, 1.04, 6.93], [3.62, 12.56, 8.37], [3.63, 2.09, 9.8], [5.44, 1.05, 12.81], [3.63, 0.0, 14.25], [3.63, 2.1, 15.68], [5.44, 1.05, 18.7], [3.63, 0.0, 20.13], [3.63, 2.1, 21.57], [5.46, 1.04, 24.54], [3.62, 12.56, 25.95], [3.65, 2.07, 27.39], [3.63, 4.18, 6.93], [1.81, 3.13, 8.37], [1.81, 5.23, 9.8], [3.63, 4.19, 12.81], [1.81, 3.14, 14.25], [1.81, 5.24, 15.68], [3.63, 4.19, 18.7], [1.81, 3.14, 20.13], [1.81, 5.24, 21.57], [3.64, 4.19, 24.57], [1.82, 3.14, 25.98], [1.82, 5.21, 27.44], [1.81, 7.33, 6.93], [7.25, 6.27, 8.37], [7.26, 8.38, 9.8], [1.81, 7.33, 12.81], [7.26, 6.29, 14.25], [-0.0, 8.38, 15.68], [1.81, 7.33, 18.7], [7.26, 6.29, 20.13], [-0.0, 8.38, 21.57], [1.81, 7.32, 24.58], [0.01, 6.27, 26.04], [0.02, 8.38, 27.48], [7.26, 4.18, 6.93], [5.44, 3.13, 8.37], [5.44, 5.23, 9.8], [7.26, 4.19, 12.81], [5.44, 3.14, 14.25], [5.44, 5.24, 15.68], [7.26, 4.19, 18.7], [5.44, 3.14, 20.13], [5.44, 5.24, 21.57], [7.26, 4.2, 24.57], [5.45, 3.12, 25.99], [5.44, 5.22, 27.48], [5.44, 7.33, 6.93], [3.62, 6.27, 8.37], [3.63, 8.38, 9.8], [5.44, 7.33, 12.81], [3.63, 6.29, 14.25], [3.63, 8.38, 15.68], [5.44, 7.33, 18.7], [3.63, 6.29, 20.13], [3.63, 8.38, 21.57], [5.45, 7.32, 24.6], [3.63, 6.27, 26.02], [3.63, 8.38, 27.45], [3.63, 10.47, 6.93], [1.81, 9.42, 8.37], [1.81, 11.52, 9.8], [3.63, 10.48, 12.81], [1.81, 9.43, 14.25], [1.81, 11.53, 15.68], [3.63, 10.48, 18.7], [1.81, 9.43, 20.13], [1.81, 11.53, 21.57], [3.65, 10.45, 24.56], [1.82, 9.43, 25.99], [1.82, 11.53, 27.36], [7.26, 10.47, 6.93], [5.44, 9.42, 8.37], [5.44, 11.52, 9.8], [7.26, 10.48, 12.81], [5.44, 9.43, 14.25], [5.44, 11.53, 15.68], [7.26, 10.48, 18.7], [5.44, 9.43, 20.13], [5.44, 11.53, 21.57], [7.24, 10.46, 24.57], [5.45, 9.41, 26.03], [5.44, 11.52, 27.48], [1.15, 2.74, 49.81], [6.04, 2.74, 50.67], [5.32, 0.64, 49.28], [2.58, 0.64, 49.16], [1.66, 4.83, 46.66], [6.26, 4.84, 46.76], [5.33, 2.74, 45.44], [2.66, 2.74, 45.42], [1.7, 2.74, 42.95], [6.29, 2.74, 42.97], [5.33, 0.65, 41.68], [2.66, 0.64, 41.66], [1.7, 4.83, 39.19], [6.29, 4.84, 39.21], [5.33, 2.74, 37.92], [2.66, 2.74, 37.9], [1.7, 2.74, 35.43], [6.29, 2.74, 35.45], [5.34, 0.64, 34.14], [2.67, 0.64, 34.18], [1.7, 4.85, 31.7], [6.23, 4.85, 31.67], [4.87, 2.75, 30.94], [2.42, 2.76, 30.35], [1.15, 6.93, 49.81], [6.04, 6.93, 50.67], [5.32, 4.83, 49.28], [2.58, 4.83, 49.16], [1.66, 9.02, 46.66], [6.26, 9.03, 46.76], [5.33, 6.93, 45.44], [2.66, 6.93, 45.42], [1.7, 6.93, 42.95], [6.29, 6.93, 42.97], [5.33, 4.84, 41.68], [2.66, 4.83, 41.66], [1.7, 9.02, 39.19], [6.29, 9.03, 39.21], [5.33, 6.93, 37.92], [2.66, 6.93, 37.9], [1.7, 6.93, 35.43], [6.29, 6.93, 35.45], [5.33, 4.84, 34.17], [2.66, 4.83, 34.18], [1.74, 8.99, 31.71], [6.26, 9.04, 31.61], [4.89, 6.94, 30.88], [2.43, 6.92, 30.32], [1.15, 11.12, 49.81], [6.04, 11.12, 50.67], [5.32, 9.03, 49.28], [2.58, 9.02, 49.16], [1.66, 0.64, 46.66], [6.26, 0.65, 46.76], [5.33, 11.12, 45.44], [2.66, 11.12, 45.42], [1.7, 11.12, 42.95], [6.29, 11.12, 42.97], [5.33, 9.03, 41.68], [2.66, 9.02, 41.66], [1.7, 0.64, 39.19], [6.29, 0.65, 39.21], [5.33, 11.12, 37.92], [2.66, 11.12, 37.9], [1.7, 11.12, 35.43], [6.29, 11.12, 35.45], [5.36, 9.04, 34.11], [2.68, 9.02, 34.19], [1.74, 0.65, 31.68], [6.26, 0.65, 31.64], [4.99, 11.14, 30.66], [2.47, 11.09, 30.39]], "relaxed_positions_A": [[1.81, 1.04, 6.93], [7.25, 12.56, 8.37], [7.26, 2.09, 9.8], [1.81, 1.05, 12.81], [0.0, 0.0, 14.25], [0.0, 2.1, 15.68], [1.81, 1.05, 18.7], [0.0, 0.0, 20.13], [0.0, 2.1, 21.57], [1.81, 1.05, 24.52], [0.01, 12.56, 25.97], [0.0, 2.08, 27.42], [5.44, 1.04, 6.93], [3.62, 12.56, 8.37], [3.63, 2.09, 9.8], [5.44, 1.05, 12.81], [3.63, 0.0, 14.25], [3.63, 2.1, 15.68], [5.44, 1.05, 18.7], [3.63, 0.0, 20.13], [3.63, 2.1, 21.57], [5.46, 1.03, 24.52], [3.62, 12.56, 25.93], [3.65, 2.06, 27.38], [3.63, 4.18, 6.93], [1.81, 3.13, 8.37], [1.81, 5.23, 9.8], [3.63, 4.19, 12.81], [1.81, 3.14, 14.25], [1.81, 5.24, 15.68], [3.63, 4.19, 18.7], [1.81, 3.14, 20.13], [1.81, 5.24, 21.57], [3.64, 4.19, 24.55], [1.82, 3.14, 25.97], [1.82, 5.21, 27.43], [1.81, 7.33, 6.93], [7.25, 6.27, 8.37], [7.26, 8.38, 9.8], [1.81, 7.33, 12.81], [7.26, 6.29, 14.25], [0.0, 8.38, 15.68], [1.81, 7.33, 18.7], [7.26, 6.29, 20.13], [0.0, 8.38, 21.57], [1.81, 7.31, 24.57], [0.01, 6.27, 26.03], [0.02, 8.38, 27.46], [7.26, 4.18, 6.93], [5.44, 3.13, 8.37], [5.44, 5.23, 9.8], [7.26, 4.19, 12.81], [5.44, 3.14, 14.25], [5.44, 5.24, 15.68], [7.26, 4.19, 18.7], [5.44, 3.14, 20.13], [5.44, 5.24, 21.57], [7.26, 4.19, 24.56], [5.45, 3.12, 25.98], [5.44, 5.22, 27.47], [5.44, 7.33, 6.93], [3.62, 6.27, 8.37], [3.63, 8.38, 9.8], [5.44, 7.33, 12.81], [3.63, 6.29, 14.25], [3.63, 8.38, 15.68], [5.44, 7.33, 18.7], [3.63, 6.29, 20.13], [3.63, 8.38, 21.57], [5.46, 7.31, 24.58], [3.63, 6.28, 26.01], [3.63, 8.39, 27.43], [3.63, 10.47, 6.93], [1.81, 9.42, 8.37], [1.81, 11.52, 9.8], [3.63, 10.48, 12.81], [1.81, 9.43, 14.25], [1.81, 11.53, 15.68], [3.63, 10.48, 18.7], [1.81, 9.43, 20.13], [1.81, 11.53, 21.57], [3.65, 10.45, 24.54], [1.82, 9.43, 25.97], [1.82, 11.53, 27.35], [7.26, 10.47, 6.93], [5.44, 9.42, 8.37], [5.44, 11.52, 9.8], [7.26, 10.48, 12.81], [5.44, 9.43, 14.25], [5.44, 11.53, 15.68], [7.26, 10.48, 18.7], [5.44, 9.43, 20.13], [5.44, 11.53, 21.57], [7.24, 10.45, 24.55], [5.45, 9.41, 26.01], [5.44, 11.53, 27.44], [1.17, 2.74, 49.84], [6.05, 2.74, 50.7], [5.33, 0.65, 49.31], [2.59, 0.64, 49.19], [1.67, 4.83, 46.69], [6.27, 4.84, 46.79], [5.34, 2.75, 45.47], [2.67, 2.74, 45.45], [1.71, 2.74, 42.98], [6.3, 2.75, 43.0], [5.34, 0.65, 41.71], [2.67, 0.65, 41.69], [1.71, 4.84, 39.22], [6.3, 4.84, 39.24], [5.34, 2.75, 37.95], [2.67, 2.74, 37.93], [1.71, 2.74, 35.46], [6.3, 2.75, 35.48], [5.35, 0.65, 34.19], [2.68, 0.65, 34.19], [1.7, 4.86, 31.73], [6.24, 4.85, 31.7], [4.85, 2.76, 30.99], [2.41, 2.77, 30.35], [1.17, 6.93, 49.84], [6.05, 6.93, 50.7], [5.33, 4.84, 49.31], [2.59, 4.84, 49.19], [1.67, 9.03, 46.69], [6.27, 9.03, 46.79], [5.34, 6.94, 45.47], [2.67, 6.93, 45.45], [1.71, 6.93, 42.98], [6.3, 6.94, 43.0], [5.34, 4.84, 41.71], [2.67, 4.84, 41.69], [1.71, 9.03, 39.22], [6.3, 9.03, 39.24], [5.34, 6.94, 37.95], [2.67, 6.93, 37.93], [1.71, 6.93, 35.46], [6.3, 6.94, 35.48], [5.33, 4.84, 34.21], [2.67, 4.84, 34.19], [1.73, 9.0, 31.74], [6.26, 9.03, 31.66], [4.87, 6.94, 30.96], [2.42, 6.93, 30.33], [1.17, 11.12, 49.84], [6.05, 11.12, 50.7], [5.33, 9.03, 49.31], [2.59, 9.03, 49.19], [1.67, 0.64, 46.69], [6.27, 0.65, 46.79], [5.34, 11.13, 45.47], [2.67, 11.12, 45.45], [1.71, 11.12, 42.98], [6.3, 11.13, 43.0], [5.34, 9.03, 41.71], [2.67, 9.03, 41.69], [1.71, 0.64, 39.22], [6.3, 0.65, 39.24], [5.34, 11.13, 37.95], [2.67, 11.12, 37.93], [1.71, 11.12, 35.46], [6.3, 11.13, 35.48], [5.36, 9.03, 34.18], [2.69, 9.02, 34.2], [1.74, 0.66, 31.71], [6.26, 0.67, 31.67], [4.96, 11.14, 30.87], [2.48, 11.1, 30.4]], "largest_force_eV_per_A": 0.043}, "run_times": ["structure search with the learned potential PET-MAD and D3 (168 atoms): 171 s on 16 vCPUs (AMD EPYC).", "r²SCAN+rVV10 potentials and edges of a bulk crystal in our DFT code, 2 runs (3 to 4 atoms): 5 to 6 s each on 16 vCPUs (AMD EPYC).", "HSE06 band edges of a bulk crystal in our DFT code, 2 runs (3 to 4 atoms): 8 to 26 s each on 16 vCPUs (AMD EPYC, Intel Xeon).", "r²SCAN+rVV10 relaxation of a slab in our DFT code, 3 runs (72 to 168 atoms): 28 to 693 s each on 16 vCPUs (AMD EPYC, Intel Xeon).", "r²SCAN+rVV10 single point of a slab in our DFT code, 3 runs (72 to 168 atoms): 32 to 431 s each on 16 vCPUs (AMD EPYC, Intel Xeon)."]}